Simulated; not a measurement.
{"material": "P-4m2 InGaP₂(112) [zincblende (110)] on P-4m2 InGaSb₂(100) [zincblende (110)]", "family": "junctions of semiconductors and insulators", "design": {"substrate": "InGaSb2", "film": "InGaP2", "fit": 1}, "method": "One abrupt interface between two stoichiometric slabs in vacuum, at 0 K, with the film strained to the substrate. Indices are on the axes of each space group's standard setting. Each crystal was relaxed beforehand in r²SCAN+rVV10 in VASP. The learned potential PET-MAD ranked its faces and endings, and with D3 chose the arrangement, and but for magnetic metals and some other magnets set the film's thinning and inner displacements and each slab's far face, which DFT holds as they are. r²SCAN+rVV10 in our DFT code (PAW, 480 eV, dipole correction) relaxed up to 6 Å on each side of the interface, and the same atoms of each slab alone, for up to three pairs of endings. The values are those of the pair with the highest work of separation less the cost of its two cuts, which is the potential's less what the bare slabs gain in DFT. Band edges are those of the unstrained bulk crystals in HSE06, plus any spin–orbit shift from r²SCAN in VASP, lined up by the atoms' potentials in each slab's middle, and followed to the interface along any field there.", "check_against_measurements": {"summary": "The valence offsets were compared with published measurements on 103 pairs, whatever face was measured, and the conduction offsets on 40, many of them derived from measured gaps. They were 0.91 and 0.93 eV off (root mean square). Half of the valence offsets were within 0.38 eV, but 19 missed by over 1 eV, and the worst by 3.9 eV. Sorted afterwards, those with a face that is said to be made neutral by a partly filled plane, or with a warning of a field, did no better than predicting no change, and those with a gap of over 6 eV were about 1.2 eV off. The work and the dipole are unchecked. About a fifth of the library was added after this comparison: most of its magnets, ordered alloys and semimetals, every crystal of over 24 atoms, and those with Pr, Nd or a noble gas.", "properties": {"valence offset": {"bar": "missed, with a mean error in a change of 0.92 eV, against a bar of 0.35 and 1.76 for predicting no change", "least_change_taken_as_resolved": "0.95 eV"}, "conduction offset": {"bar": "missed, with a mean error in a change of 0.70 eV, against a bar of 0.35 and 1.42 for predicting no change", "least_change_taken_as_resolved": "0.95 eV"}}}, "warnings": ["Under this face, InGaSb₂'s ordered cell has planes with unlike shares of In and Ga, where a random alloy's are alike. So its bare levels and the values belong to this ordering and ending, and needn't be the alloy's.", "InGaSb₂ is a small ordered cell, which stands for a crystal whose mixed atoms are usually disordered. Its gap and band edges may differ from a random one's by a few tenths of an eV.", "InGaP₂ is a small ordered cell, which stands for a crystal whose mixed atoms are usually disordered. Its gap and band edges may differ from a random one's by a few tenths of an eV.", "Nothing tests how far the two crystals would react in time, or whether this interface could be grown. Other faces, endings or oxygen contents can give very different values."], "caution": "Some of these results are doubtful; see the notes after them.", "substrate": {"formula": "InGaSb2", "space_group": "P-4m2", "lattice_lengths_A": [4.445, 4.445, 6.388], "face": "(100)", "cells_in_the_ending": 1, "outer_planes_before_relaxing": "InSb, GaSb at 2.2 Å", "on_the_relaxed_bare_face": "each element's outermost atom lies at a depth of 0.0 Å for Sb, 0.7 Å for In and 2.4 Å for Ga", "hse06_gap_eV": 0.11, "r2scan_rvv10_gap_without_spin_orbit_coupling_eV": 0.06, "spin_orbit_coupling_included": true, "bare_ionisation_energy_eV": 4.44, "bare_electron_affinity_eV": 4.32}, "film": {"formula": "InGaP2", "space_group": "P-4m2", "lattice_lengths_A": [3.985, 3.985, 5.709], "face": "(112)", "cells_in_the_ending": 1, "outer_planes_before_relaxing": "InGaP₂, InGaP₂ at 2.1 Å", "on_the_relaxed_bare_face": "each element's outermost atom lies at a depth of 0.0 Å for P, 0.7 Å for In and 0.8 Å for Ga", "note": "The lattice lengths are the unstrained crystal's, and the bare levels the strained film's.", "hse06_gap_eV": 1.78, "r2scan_rvv10_gap_without_spin_orbit_coupling_eV": 1.39, "spin_orbit_coupling_included": true, "bare_ionisation_energy_eV": 5.48, "bare_electron_affinity_eV": 3.7}, "fit": "2 cells of InGaP₂(112) on 3 of InGaSb₂(100), with [11-1] along [011], in 85.2 Å² and 148 atoms; the film is strained by −2.2% and −3.7% in the plane and +2.1% along its normal", "values": {"valence_offset_eV": -0.67, "conduction_offset_eV": 1.0, "work_of_separation_J_per_m2": 0.73, "shortest_distance_across_A": 2.55, "interface_dipole_eV": 0.38, "alignment": "straddling (type I), with the lower conduction edge in InGaSb₂ and the higher valence edge in InGaSb₂"}, "standard_errors": {"work_of_separation_J_per_m2": 0.01, "valence_offset_eV": 0.08, "conduction_offset_eV": 0.08, "shortest_distance_across_A": 0.08}, "definitions": {"valence_offset_eV": "The film's valence edge less the substrate's.", "conduction_offset_eV": "The film's conduction edge less the substrate's.", "work_of_separation_J_per_m2": "The energy to part the interface into two relaxed slabs, with the film still strained.", "shortest_distance_across_A": "The shortest distance between an atom of the substrate and one of the film.", "interface_dipole_eV": "How far joining raises the film's levels against the substrate's, from where a common vacuum level puts them.", "standard_errors": "Rough allowances for tied endings, a field in a slab, charge in r²SCAN's bands or a semimetal's gap on the k-mesh. They aren't statistical, and leave out the method's own error."}, "search": ["the learned potential PET-MAD, with D3's dispersion, relaxed 32 placings of 2 pairs of endings, and has a work of separation of 0.70 J/m² for this one", "InGaSb₂ ends, before relaxing and in one cell of its face, in InSb, GaSb at 2.2 Å", "InGaP₂ ends, before relaxing and in one cell of its face, in InGaP₂, InGaP₂ at 2.1 Å", "InGaSb₂'s indices are on its ordered cell's axes, and its (100) is the (110) face of its parent zincblende", "InGaP₂'s indices are on its ordered cell's axes, and its (112) is the (110) face of its parent zincblende"], "other_endings": ["in the same DFT with InGaSb₂ ending in GaSb, InSb at 2.2 Å, which ranks 0.01 J/m² behind: valence offset −0.52 eV, conduction offset +1.15 eV, dipole +0.38 eV and work of separation 0.72 J/m², with a bare ionisation energy of 4.59 eV for InGaSb₂ and P–Ga nearest across (its joined cell's furthest atom, of In, moved 0.62 Å)", "another pair of endings ties with the first, in this ranking or in the potential's alone, so its values could have come first"], "bonding": "shortest distance across 2.55 Å (P–In, the film's atom first); contacts within 1.17 times their covalent radii and 0.7 Å of both atoms' shortest: P–In 2.3 per nm² at 2.55–2.84 Å, P–Sb 1.2 per nm² at 2.56 Å, Ga–In 1.2 per nm² at 2.63 Å, Ga–Sb 1.2 per nm² at 2.73 Å, In–Sb 1.2 per nm² at 2.83 Å, In–In 1.2 per nm² at 3.06 Å", "structure": {"cell_A": [[4.445, 6.388, 0.0], [-8.889, 6.388, 0.0], [0.0, 0.0, 57.6]], "symbols": "Ga Sb In Sb Ga Sb In Sb Ga Sb In Sb Ga Sb In Sb Ga Sb In Sb Ga Sb In Sb Ga Sb In Sb Ga Sb In Sb Ga Sb In Sb Ga Sb In Sb Ga Sb In Sb Ga Sb In Sb Ga Sb In Sb Ga Sb In Sb Ga Sb In Sb P In Ga P P In Ga P P In Ga P P In Ga P P In Ga P P In Ga P P In Ga P P In Ga P P In Ga P P In Ga P P In Ga P P In Ga P P In Ga P P In Ga P P In Ga P P In Ga P P In Ga P P In Ga P P In Ga P P In Ga P P In Ga P P In Ga P", "substrate_atoms": 60, "positions_from_the_learned_potential_A": [[-2.23, 9.15, 7.95], [-4.45, 7.95, 7.09], [-4.44, 6.47, 9.53], [-2.22, 11.12, 9.69], [-2.22, 9.58, 11.85], [-4.44, 8.1, 11.85], [-4.44, 6.39, 14.08], [-2.22, 11.07, 14.08], [-2.22, 9.58, 16.3], [-4.44, 8.1, 16.3], [-4.44, 6.39, 18.52], [-2.22, 11.07, 18.52], [-2.22, 9.58, 20.74], [-4.44, 8.1, 20.74], [-4.49, 6.35, 22.94], [-2.26, 11.03, 22.99], [-2.25, 9.41, 25.15], [-4.48, 8.01, 25.18], [-4.64, 6.36, 27.45], [-2.46, 11.17, 27.09], [-6.67, 9.15, 7.95], [-0.0, 1.56, 7.09], [0.0, 0.08, 9.53], [2.22, 4.74, 9.69], [2.22, 3.19, 11.85], [0.0, 1.71, 11.85], [0.0, 0.0, 14.08], [2.22, 4.68, 14.08], [2.22, 3.19, 16.3], [0.0, 1.71, 16.3], [0.0, 0.0, 18.52], [2.22, 4.68, 18.52], [2.22, 3.19, 20.74], [0.0, 1.71, 20.74], [0.01, 0.06, 23.04], [2.25, 4.72, 22.91], [-6.59, 9.6, 25.07], [-0.01, 1.87, 25.22], [-0.07, 0.49, 27.65], [2.54, 4.7, 27.2], [-2.23, 2.76, 7.95], [-0.0, 7.95, 7.09], [0.0, 6.47, 9.53], [-2.22, 4.74, 9.69], [-2.22, 3.19, 11.85], [-0.0, 8.1, 11.85], [-0.0, 6.39, 14.08], [-2.22, 4.68, 14.08], [-2.22, 3.19, 16.3], [-0.0, 8.1, 16.3], [-0.0, 6.39, 18.52], [-2.22, 4.68, 18.52], [-2.22, 3.19, 20.74], [-0.0, 8.1, 20.74], [0.02, 6.41, 22.98], [-2.22, 4.73, 22.91], [-2.23, 3.33, 25.15], [0.06, 8.12, 25.22], [0.19, 6.17, 27.22], [-2.37, 4.79, 27.4], [-3.02, 10.24, 50.51], [-2.76, 3.01, 49.8], [-0.53, 6.11, 49.74], [-4.95, 7.07, 50.32], [-1.94, 7.1, 48.2], [-1.98, 9.6, 48.25], [-4.16, 6.39, 48.17], [-4.09, 4.05, 47.99], [-5.26, 7.13, 46.19], [-0.83, 6.43, 46.05], [-3.03, 3.19, 46.05], [-2.93, 10.42, 46.02], [-4.15, 3.96, 44.13], [-4.18, 6.44, 44.03], [-1.92, 9.61, 44.03], [-1.84, 7.28, 43.94], [-3.03, 10.37, 42.08], [-3.05, 3.27, 41.99], [-0.79, 6.44, 41.98], [-5.16, 7.3, 41.89], [-1.9, 7.19, 40.03], [-1.93, 9.68, 39.94], [-4.11, 6.46, 39.94], [-4.04, 4.12, 39.84], [-5.22, 7.21, 37.98], [-0.8, 6.51, 37.89], [-2.99, 3.29, 37.89], [-2.91, 10.53, 37.79], [-4.1, 4.04, 35.94], [-4.12, 6.53, 35.84], [-1.86, 9.7, 35.84], [-1.79, 7.36, 35.74], [-2.88, 10.36, 33.81], [-3.05, 3.38, 33.75], [-0.74, 6.54, 33.84], [-5.13, 7.37, 33.69], [-1.9, 7.28, 31.88], [-1.81, 9.75, 31.55], [-4.13, 6.58, 31.7], [-3.93, 4.25, 31.52], [-5.26, 7.31, 29.73], [-0.52, 6.18, 30.19], [-2.58, 3.37, 29.74], [-3.03, 10.68, 29.54], [1.42, 7.04, 50.51], [-7.21, 6.21, 49.8], [-4.97, 9.3, 49.74], [-0.51, 3.88, 50.32], [2.5, 3.91, 48.2], [2.47, 6.41, 48.25], [0.29, 3.19, 48.17], [0.35, 0.86, 47.99], [-0.82, 3.94, 46.19], [-5.28, 9.62, 46.05], [-7.47, 6.38, 46.05], [1.51, 7.23, 46.02], [0.29, 0.76, 44.13], [0.27, 3.25, 44.03], [2.53, 6.42, 44.03], [2.6, 4.08, 43.94], [1.42, 7.17, 42.08], [-7.5, 6.46, 41.99], [-5.24, 9.64, 41.98], [-0.72, 4.1, 41.89], [2.54, 4.0, 40.03], [2.52, 6.49, 39.94], [0.33, 3.27, 39.94], [0.41, 0.93, 39.84], [-0.78, 4.02, 37.98], [-5.24, 9.7, 37.89], [-7.43, 6.48, 37.89], [1.53, 7.34, 37.79], [0.35, 0.85, 35.94], [0.33, 3.33, 35.84], [2.58, 6.5, 35.84], [2.66, 4.16, 35.74], [1.46, 7.27, 33.87], [-7.43, 6.45, 33.86], [-5.12, 9.72, 33.81], [-0.71, 4.21, 33.76], [2.65, 4.06, 31.88], [2.49, 6.56, 31.67], [0.46, 3.3, 31.95], [0.39, 0.98, 31.82], [-0.28, 3.75, 29.83], [-5.43, 9.81, 29.56], [-7.52, 6.66, 29.86], [1.54, 7.46, 29.39]], "relaxed_positions_A": [[-2.23, 9.15, 7.95], [-4.45, 7.95, 7.09], [-4.44, 6.47, 9.53], [-2.22, 11.12, 9.69], [-2.22, 9.58, 11.85], [-4.44, 8.1, 11.85], [-4.44, 6.39, 14.08], [-2.22, 11.07, 14.08], [-2.22, 9.58, 16.3], [-4.44, 8.1, 16.3], [-4.44, 6.39, 18.52], [-2.22, 11.07, 18.52], [-2.22, 9.58, 20.74], [-4.44, 8.1, 20.74], [-4.49, 6.35, 22.94], [-2.26, 11.02, 23.0], [-2.24, 9.4, 25.15], [-4.49, 8.01, 25.17], [-4.62, 6.37, 27.44], [-2.45, 11.17, 27.08], [-6.67, 9.15, 7.95], [-0.0, 1.56, 7.09], [0.0, 0.08, 9.53], [2.22, 4.74, 9.69], [2.22, 3.19, 11.85], [0.0, 1.71, 11.85], [0.0, 0.0, 14.08], [2.22, 4.68, 14.08], [2.22, 3.19, 16.3], [0.0, 1.71, 16.3], [0.0, 0.0, 18.52], [2.22, 4.68, 18.52], [2.22, 3.19, 20.74], [0.0, 1.71, 20.74], [0.02, 0.06, 23.04], [2.25, 4.72, 22.9], [-6.59, 9.61, 25.05], [-0.0, 1.87, 25.21], [-0.09, 0.52, 27.66], [2.55, 4.71, 27.19], [-2.23, 2.76, 7.95], [-0.0, 7.95, 7.09], [0.0, 6.47, 9.53], [-2.22, 4.74, 9.69], [-2.22, 3.19, 11.85], [0.0, 8.1, 11.85], [0.0, 6.39, 14.08], [-2.22, 4.68, 14.08], [-2.22, 3.19, 16.3], [0.0, 8.1, 16.3], [0.0, 6.39, 18.52], [-2.22, 4.68, 18.52], [-2.22, 3.19, 20.74], [0.0, 8.1, 20.74], [0.02, 6.4, 22.97], [-2.23, 4.73, 22.91], [-2.24, 3.31, 25.13], [0.06, 8.09, 25.22], [0.19, 6.16, 27.26], [-2.37, 4.77, 27.37], [-3.02, 10.24, 50.53], [-2.76, 3.02, 49.82], [-0.52, 6.11, 49.76], [-4.95, 7.08, 50.33], [-1.94, 7.11, 48.22], [-1.98, 9.61, 48.27], [-4.16, 6.39, 48.19], [-4.09, 4.06, 48.01], [-5.26, 7.14, 46.21], [-0.83, 6.43, 46.07], [-3.03, 3.19, 46.07], [-2.93, 10.43, 46.04], [-4.15, 3.96, 44.15], [-4.17, 6.45, 44.05], [-1.92, 9.62, 44.05], [-1.84, 7.28, 43.96], [-3.03, 10.37, 42.1], [-3.05, 3.28, 42.0], [-0.79, 6.45, 42.0], [-5.16, 7.3, 41.91], [-1.9, 7.2, 40.05], [-1.92, 9.68, 39.96], [-4.11, 6.47, 39.95], [-4.03, 4.13, 39.86], [-5.22, 7.22, 38.0], [-0.8, 6.51, 37.91], [-2.98, 3.29, 37.91], [-2.91, 10.54, 37.81], [-4.09, 4.05, 35.96], [-4.12, 6.53, 35.86], [-1.86, 9.7, 35.86], [-1.78, 7.36, 35.76], [-2.87, 10.37, 33.83], [-3.05, 3.38, 33.75], [-0.74, 6.54, 33.85], [-5.13, 7.39, 33.7], [-1.92, 7.29, 31.91], [-1.81, 9.76, 31.55], [-4.14, 6.58, 31.71], [-3.93, 4.26, 31.53], [-5.26, 7.31, 29.72], [-0.5, 6.19, 30.24], [-2.59, 3.41, 29.74], [-3.04, 10.67, 29.52], [1.43, 7.05, 50.53], [-7.2, 6.21, 49.82], [-4.97, 9.3, 49.76], [-0.5, 3.89, 50.33], [2.51, 3.92, 48.22], [2.47, 6.41, 48.27], [0.29, 3.2, 48.19], [0.35, 0.87, 48.01], [-0.82, 3.94, 46.21], [-5.28, 9.63, 46.07], [-7.47, 6.39, 46.07], [1.52, 7.24, 46.04], [0.29, 0.77, 44.15], [0.27, 3.25, 44.05], [2.53, 6.43, 44.05], [2.6, 4.09, 43.96], [1.42, 7.18, 42.1], [-7.49, 6.47, 42.0], [-5.23, 9.64, 42.0], [-0.72, 4.11, 41.91], [2.54, 4.0, 40.05], [2.52, 6.49, 39.96], [0.34, 3.27, 39.95], [0.41, 0.93, 39.86], [-0.78, 4.03, 38.0], [-5.24, 9.71, 37.91], [-7.43, 6.49, 37.91], [1.54, 7.34, 37.81], [0.35, 0.85, 35.96], [0.33, 3.34, 35.86], [2.59, 6.51, 35.86], [2.66, 4.17, 35.76], [1.46, 7.27, 33.87], [-7.43, 6.45, 33.87], [-5.11, 9.73, 33.82], [-0.7, 4.21, 33.77], [2.66, 4.08, 31.88], [2.5, 6.57, 31.66], [0.46, 3.31, 31.95], [0.39, 0.99, 31.83], [-0.29, 3.76, 29.83], [-5.44, 9.81, 29.55], [-7.53, 6.65, 29.84], [1.54, 7.48, 29.38]], "largest_force_eV_per_A": 0.028}, "notes_on_the_results": {"warnings": ["r²SCAN inverts InGaSb₂'s bands, at least with spin–orbit coupling, so its shifts are those of its p and s levels at Γ, which were told apart once beforehand. Its edges are less sure for that."]}, "run_times": ["structure search with the learned potential PET-MAD and D3 (148 atoms): 176 s on 16 vCPUs (Intel Xeon).", "r²SCAN+rVV10 potentials and edges of a bulk crystal in our DFT code, 2 runs (4 atoms): 4 to 5 s each on 16 vCPUs (AMD EPYC).", "HSE06 band edges of a bulk crystal in our DFT code, 2 runs (4 atoms): 6 to 8 s each on 16 vCPUs (AMD EPYC).", "r²SCAN+rVV10 relaxation of a slab in our DFT code, 5 runs (60 to 148 atoms): 54 to 208 s each on 16 vCPUs (AMD EPYC, Intel Xeon).", "r²SCAN+rVV10 single point of a slab in our DFT code, 5 runs (60 to 148 atoms): 50 to 296 s each on 16 vCPUs (AMD EPYC)."]}